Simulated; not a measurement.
{"material": "perovskite SrZrO₃ with 6 Hf for Zr in 8 formula units, with its cations in a quasi-random order, stress-free", "wanted": "its energy against competing phases", "series": ["perovskite SrMO₃ with 6 Hf for M in 8 formula units, with its cations in a quasi-random order, stress-free: M changes", "perovskite SrZrO₃ with n times 1 Hf for Zr, with its cations in a quasi-random order, stress-free: the share changes", "perovskite SrZrO₃ with 6 M for Zr in 8 formula units, with its cations in a quasi-random order, stress-free: M changes", "perovskite AZrO₃ with 6 Hf for Zr in 8 formula units, with its cations in a quasi-random order, stress-free: A changes"], "method": "Plane-wave PAW DFT in VASP 6.6.1 (a patched build, r10), at 0 K and without spin, in a neutral periodic cell, Sr₈Zr₂Hf₆O₂₄. It has a cutoff of 600 eV, mostly the GW potentials, a correction for Pulay stress, and 8 k-points, moved a quarter of a step off Γ. Its cations' order is the one in that cell whose pair correlations are nearest to a random alloy's. The learned potential PET-MAD searched for distortions from 34 shaken starts, and PBEsol relaxed its lowest minimum. As the cell repeats, its remaining Zr atoms form endless rows of sites under 4 Å apart. Each functional relaxed the atoms and the lattice itself, and went on downhill wherever a vibration at Γ was unstable, alone or with a strain, whose stiffness was taken from the learned potential. So only distortions with this cell's period were tried. Each other phase has its own search and relaxations, in a cell and on a k-mesh of its own. HSE06's energies are for the r²SCAN+rVV10 structures, as PBEsol's on a fine k-mesh plus the hybrid's change from it on a coarse one.", "definitions": "A formula unit is that of the undoped host, SrZrO₃, with its share of any added or missing atoms. Energies have no zero-point or thermal part, and no surfaces. A cell's framework is the bonds of the cations on Zr's sites, up to 1.3 times each one's mean length. The cell counts as its phase while it keeps most of the ideal framework's bonds, gains few others, and keeps roughly its shape, so it may be tilted, distorted, or rebuilt around a dopant. Coordinations are Hoppe's effective ones. Other compounds of these elements, which weren't tried, may lie lower.", "known_errors": ["These energies have no check against measurements for such oxides.", "In four cases, finer k-meshes moved these energies by up to 1.5 meV per formula unit (6% of that difference), and HSE06's by up to 4 meV (1% of that one).", "A doped cell is one arrangement, and not an average over them. So the arrangement, and the cell's shape, can decide the sign of a change, and of a trend with the share.", "The learned potential slightly favours polar forms. Of the first 135 cells that were searched again from another seed, two ended lower, by 1 and 4 meV per formula unit. "], "a_formula_unit_could_split_into": {"perovskite SrZrO₃": 0.25, "perovskite SrHfO₃": 0.75}, "its energy over the compounds into which it could split, in meV per formula unit": {"r²SCAN+rVV10": 1.3, "PBEsol": 0.5, "LDA": 0.6, "HSE06": -0.4, "methods_agree_on_the_sign": "too close to tell"}, "each_phase_in_r²SCAN+rVV10": {"perovskite": {"space_group": "P2_1/m", "a_b_c_A": [4.084, 4.084, 4.076], "volume_per_formula_unit_A3": 67.99, "mean_bond_A_and_coordination": {"Sr": [2.683, 8.1], "Hf": [2.079, 6.0], "Zr": [2.092, 6.0]}, "framework's_bonds": {"ideal": 48, "lost": 0, "new": 0}, "largest_shift_from_an_ideal_site_A": 0.45, "HSE06_gap_eV": 5.67}, "perovskite SrZrO₃": {"space_group": "Pnma", "a_b_c_A": [4.103, 4.103, 4.095], "volume_per_formula_unit_A3": 68.93, "mean_bond_A_and_coordination": {"Sr": [2.671, 7.8], "Zr": [2.097, 6.0]}, "framework's_bonds": {"ideal": 24, "lost": 0, "new": 0}, "largest_shift_from_an_ideal_site_A": 0.45, "HSE06_gap_eV": 5.35}, "perovskite SrHfO₃": {"space_group": "Pnma", "a_b_c_A": [4.078, 4.078, 4.071], "volume_per_formula_unit_A3": 67.69, "mean_bond_A_and_coordination": {"Sr": [2.687, 8.2], "Hf": [2.078, 6.0]}, "framework's_bonds": {"ideal": 24, "lost": 0, "new": 0}, "largest_shift_from_an_ideal_site_A": 0.41, "HSE06_gap_eV": 5.86}}, "run_times": ["a search with the learned potential PET-MAD, 4 runs (20 to 40 atoms): 61 to 220 s each on 16 vCPUs (AMD EPYC, Intel Xeon).", "PBEsol relaxation in VASP, 3 runs (40 atoms): 175 to 512 s each on 32 vCPUs (AMD EPYC).", "PBEsol forces on displaced atoms in VASP, 5 runs (40 atoms): 1,005 to 2,040 s each on 32 vCPUs (AMD EPYC, Intel Xeon).", "r²SCAN+rVV10 relaxation in VASP, 2 runs (40 atoms): 993 to 1,331 s each on 32 vCPUs (AMD EPYC).", "PBEsol permittivity and Born charges by perturbation theory in VASP, 2 runs (40 atoms): 1,419 to 1,780 s each on 32 vCPUs (AMD EPYC).", "r²SCAN+rVV10 forces on displaced atoms in VASP, 3 runs (40 atoms): 896 to 1,262 s each on 32 vCPUs (AMD EPYC).", "r²SCAN+rVV10 relaxation under constant forces in VASP (40 atoms): 1,164 s on 32 vCPUs (AMD EPYC).", "r²SCAN+rVV10 levels on a fine mesh in VASP (40 atoms): 568 s on 32 vCPUs (Intel Xeon).", "PBEsol relaxation under constant forces in VASP (40 atoms): 365 s on 32 vCPUs (AMD EPYC).", "PBEsol levels on a fine mesh in VASP, 2 runs (40 atoms): 575 to 698 s each on 32 vCPUs (AMD EPYC).", "LDA relaxation in VASP (40 atoms): 609 s on 32 vCPUs (AMD EPYC).", "LDA forces on displaced atoms in VASP, 2 runs (40 atoms): 279 to 1,626 s each on 32 vCPUs (AMD EPYC).", "LDA permittivity and Born charges by perturbation theory in VASP (40 atoms): 1,197 s on 32 vCPUs (AMD EPYC).", "LDA relaxation under constant forces in VASP (40 atoms): 369 s on 32 vCPUs (AMD EPYC).", "LDA levels on a fine mesh in VASP (40 atoms): 543 s on 32 vCPUs (AMD EPYC).", "HSE06 single point in VASP, 3 runs (20 to 40 atoms): 479 to 1,207 s each on 32 vCPUs (AMD EPYC, Intel Xeon).", "dielectric-dependent hybrid single point in VASP (40 atoms): 1,288 s on 32 vCPUs (Intel Xeon).", "PBEsol relaxation in VASP, 4 runs (20 atoms): 110 to 218 s each on 16 vCPUs (AMD EPYC, Intel Xeon).", "PBEsol forces on displaced atoms in VASP, 4 runs (20 atoms): 451 to 791 s each on 16 vCPUs (AMD EPYC, Intel Xeon).", "r²SCAN+rVV10 relaxation in VASP, 2 runs (20 atoms): 877 to 967 s each on 16 vCPUs (AMD EPYC).", "PBEsol permittivity and Born charges by perturbation theory in VASP, 2 runs (20 atoms): 544 to 721 s each on 16 vCPUs (AMD EPYC).", "r²SCAN+rVV10 forces on displaced atoms in VASP, 4 runs (20 atoms): 690 to 811 s each on 16 vCPUs (AMD EPYC, Intel Xeon).", "LDA relaxation in VASP, 2 runs (20 atoms): 265 to 301 s each on 16 vCPUs (AMD EPYC).", "LDA forces on displaced atoms in VASP, 5 runs (20 atoms): 120 to 689 s each on 16 vCPUs (AMD EPYC).", "PBEsol levels on a fine mesh in VASP, 2 runs (20 atoms): 223 to 229 s each on 16 vCPUs (AMD EPYC)."]}